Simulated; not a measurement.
{"material": "P-3m1 AgScSe₂(10-10) on Pm-3m PbTiO₃(100)", "family": "junctions of semiconductors and insulators", "design": {"substrate": "PbTiO3 Pm-3m", "film": "AgScSe2", "fit": 1}, "method": "One abrupt interface between two stoichiometric slabs in vacuum, at 0 K, with the film strained to the substrate. Indices are on the axes of each space group's standard setting. Each crystal was relaxed beforehand in r²SCAN+rVV10 in VASP. The learned potential PET-MAD ranked its faces and endings, and with D3 chose the arrangement, and but for magnetic metals and some other magnets set the film's thinning and inner displacements and each slab's far face, which DFT holds as they are. r²SCAN+rVV10 in our DFT code (PAW, 480 eV, dipole correction) relaxed up to 6 Å on each side of the interface, and the same atoms of each slab alone, for up to three pairs of endings. The values are those of the pair with the highest work of separation less the cost of its two cuts, which is the potential's less what the bare slabs gain in DFT. Band edges are those of the unstrained bulk crystals in HSE06, plus any spin–orbit shift from r²SCAN in VASP, lined up by the atoms' potentials in each slab's middle, and followed to the interface along any field there.", "check_against_measurements": {"summary": "The valence offsets were compared with published measurements on 103 pairs, whatever face was measured, and the conduction offsets on 40, many of them derived from measured gaps. They were 0.91 and 0.93 eV off (root mean square). Half of the valence offsets were within 0.38 eV, but 19 missed by over 1 eV, and the worst by 3.9 eV. Sorted afterwards, those with a face that is said to be made neutral by a partly filled plane, or with a warning of a field, did no better than predicting no change, and those with a gap of over 6 eV were about 1.2 eV off. The work and the dipole are unchecked. About a fifth of the library was added after this comparison: most of its magnets, ordered alloys and semimetals, every crystal of over 24 atoms, and those with Pr, Nd or a noble gas.", "properties": {"valence offset": {"bar": "missed, with a mean error in a change of 0.92 eV, against a bar of 0.35 and 1.76 for predicting no change", "least_change_taken_as_resolved": "0.95 eV"}, "conduction offset": {"bar": "missed, with a mean error in a change of 0.70 eV, against a bar of 0.35 and 1.42 for predicting no change", "least_change_taken_as_resolved": "0.95 eV"}}}, "warnings": ["Nothing tests how far the two crystals would react in time, or whether this interface could be grown. Other faces, endings or oxygen contents can give very different values."], "caution": "Some of these results are doubtful; see the notes after them.", "substrate": {"formula": "PbTiO3", "space_group": "Pm-3m", "lattice_lengths_A": [3.93, 3.93, 3.93], "face": "(100)", "cells_in_the_ending": 1, "outer_planes_before_relaxing": "TiO₂, PbO at 2.0 Å", "on_the_relaxed_bare_face": "each element's outermost atom lies at a depth of 0.0 Å for O, 0.2 Å for Ti and 1.7 Å for Pb", "hse06_gap_eV": 2.71, "r2scan_rvv10_gap_without_spin_orbit_coupling_eV": 1.91, "spin_orbit_coupling_included": true, "bare_ionisation_energy_eV": 6.43, "bare_electron_affinity_eV": 3.72}, "film": {"formula": "AgScSe2", "space_group": "P-3m1", "lattice_lengths_A": [3.885, 3.885, 6.591], "face": "(10-10)", "cells_in_the_ending": 1, "outer_planes_before_relaxing": "Se, AgSc at 1.1 Å, Se at 2.2 Å", "on_the_relaxed_bare_face": "each element's outermost atom lies at a depth of 0.0 Å for Se, 1.1 Å for Ag and 1.1 Å for Sc", "note": "The lattice lengths are the unstrained crystal's, and the bare levels the strained film's.", "hse06_gap_eV": 1.35, "r2scan_rvv10_gap_without_spin_orbit_coupling_eV": 0.91, "spin_orbit_coupling_included": true, "bare_ionisation_energy_eV": 5.8, "bare_electron_affinity_eV": 4.45}, "fit": "3 cells of AgScSe₂(10-10) on 5 of PbTiO₃(100), with [1-210] along [010], in 77.2 Å² and 209 atoms; the film is strained by +1.1% and −0.6% in the plane and +0.0% along its normal", "values": {"valence_offset_eV": 2.26, "conduction_offset_eV": 0.9, "work_of_separation_J_per_m2": 0.86, "shortest_distance_across_A": 2.15, "interface_dipole_eV": 1.63, "alignment": "staggered (type II), with the lower conduction edge in PbTiO₃ and the higher valence edge in AgScSe₂"}, "standard_errors": {"valence_offset_eV": 0.2, "conduction_offset_eV": 0.2, "interface_dipole_eV": 0.2}, "definitions": {"valence_offset_eV": "The film's valence edge less the substrate's.", "conduction_offset_eV": "The film's conduction edge less the substrate's.", "work_of_separation_J_per_m2": "The energy to part the interface into two relaxed slabs, with the film still strained.", "shortest_distance_across_A": "The shortest distance between an atom of the substrate and one of the film.", "interface_dipole_eV": "How far joining raises the film's levels against the substrate's, from where a common vacuum level puts them.", "standard_errors": "Rough allowances for tied endings, a field in a slab, charge in r²SCAN's bands or a semimetal's gap on the k-mesh. They aren't statistical, and leave out the method's own error."}, "search": ["the learned potential PET-MAD, with D3's dispersion, relaxed 32 placings of 2 pairs of endings, and has a work of separation of 0.98 J/m² for this one", "PbTiO₃ ends, before relaxing and in one cell of its face, in TiO₂, PbO at 2.0 Å", "AgScSe₂ ends, before relaxing and in one cell of its face, in Se, AgSc at 1.1 Å, Se at 2.2 Å"], "other_endings": ["in the same DFT with PbTiO₃ ending in PbO, TiO₂ at 2.0 Å, which ranks 0.56 J/m² behind: valence offset −0.59 eV, conduction offset −1.94 eV, dipole +0.01 eV and work of separation 0.30 J/m², with a bare ionisation energy of 5.21 eV for PbTiO₃ and Se–Pb nearest across (its joined cell's furthest atom, of Pb, moved 0.48 Å)"], "bonding": "shortest distance across 2.15 Å (Sc–O, the film's atom first); contacts within 1.17 times their covalent radii and 0.7 Å of both atoms' shortest: Sc–O 6.5 per nm² at 2.15–2.22 Å, Se–Ti 3.9 per nm² at 2.41–2.60 Å", "structure": {"cell_A": [[3.93, 0.0, 0.0], [0.0, 19.648, 0.0], [0.0, 0.0, 56.0]], "symbols": "Pb O Ti O O Pb O Ti O O Pb O Ti O O Pb O Ti O O Pb O Ti O O Pb O Ti O O Pb O Ti O O Pb O Ti O O Pb O Ti O O Pb O Ti O O Pb O Ti O O Pb O Ti O O Pb O Ti O O Pb O Ti O O Pb O Ti O O Pb O Ti O O Pb O Ti O O Pb O Ti O O Pb O Ti O O Pb O Ti O O Pb O Ti O O Pb O Ti O O Pb O Ti O O Pb O Ti O O Pb O Ti O O Se Ag Sc Se Se Ag Sc Se Se Ag Sc Se Se Ag Sc Se Se Ag Sc Se Se Ag Sc Se Se Ag Sc Se Se Ag Sc Se Se Ag Sc Se Se Ag Sc Se Se Ag Sc Se Se Ag Sc Se Se Ag Sc Se Se Ag Sc Se Se Ag Sc Se Se Ag Sc Se Se Ag Sc Se Se Ag Sc Se Se Ag Sc Se Se Ag Sc Se Se Ag Sc Se", "substrate_atoms": 125, "positions_from_the_learned_potential_A": [[0.44, 0.05, 7.0], [1.83, 1.96, 6.99], [2.09, 1.99, 8.86], [3.89, 1.93, 8.91], [1.84, 19.64, 8.87], [0.21, 0.03, 10.92], [1.88, 1.95, 10.88], [1.96, 1.96, 12.84], [0.0, 1.96, 12.84], [1.96, 0.0, 12.84], [0.0, 0.0, 14.81], [1.96, 1.96, 14.81], [1.96, 1.96, 16.77], [0.0, 1.96, 16.77], [1.96, 0.0, 16.77], [0.0, 0.0, 18.74], [1.96, 1.96, 18.74], [2.01, 1.97, 20.67], [3.9, 1.99, 20.73], [1.89, 0.04, 20.73], [0.18, 0.01, 22.54], [1.89, 2.07, 22.69], [1.97, 1.76, 24.75], [3.91, 2.27, 24.67], [1.91, 19.64, 24.7], [0.44, 3.98, 7.0], [1.83, 5.89, 6.99], [2.09, 5.92, 8.86], [3.89, 5.86, 8.91], [1.84, 3.92, 8.87], [0.21, 3.96, 10.92], [1.88, 5.88, 10.88], [1.96, 5.89, 12.84], [0.0, 5.89, 12.84], [1.96, 3.93, 12.84], [0.0, 3.93, 14.81], [1.96, 5.89, 14.81], [1.96, 5.89, 16.77], [0.0, 5.89, 16.77], [1.96, 3.93, 16.77], [0.0, 3.93, 18.74], [1.96, 5.89, 18.74], [2.04, 5.89, 20.65], [3.89, 5.89, 20.69], [1.91, 3.93, 20.65], [0.11, 3.75, 22.58], [1.92, 5.73, 22.71], [2.0, 5.98, 24.49], [3.91, 5.8, 24.96], [1.94, 4.12, 25.08], [0.44, 7.91, 7.0], [1.83, 9.82, 6.99], [2.09, 9.85, 8.86], [3.89, 9.79, 8.91], [1.84, 7.85, 8.87], [0.21, 7.89, 10.92], [1.88, 9.81, 10.88], [1.96, 9.82, 12.84], [0.0, 9.82, 12.84], [1.96, 7.86, 12.84], [0.0, 7.86, 14.81], [1.96, 9.82, 14.81], [1.96, 9.82, 16.77], [0.0, 9.82, 16.77], [1.96, 7.86, 16.77], [0.0, 7.86, 18.74], [1.96, 9.82, 18.74], [2.03, 9.83, 20.67], [3.89, 9.8, 20.69], [1.91, 7.85, 20.75], [0.17, 7.97, 22.64], [1.87, 9.91, 22.65], [2.1, 9.82, 24.6], [3.88, 9.86, 24.57], [1.94, 7.84, 24.33], [0.44, 11.84, 7.0], [1.83, 13.75, 6.99], [2.09, 13.78, 8.86], [3.89, 13.72, 8.91], [1.84, 11.78, 8.87], [0.21, 11.82, 10.92], [1.88, 13.74, 10.88], [1.96, 13.75, 12.84], [0.0, 13.75, 12.84], [1.96, 11.79, 12.84], [0.0, 11.79, 14.81], [1.96, 13.75, 14.81], [1.96, 13.75, 16.77], [0.0, 13.75, 16.77], [1.96, 11.79, 16.77], [0.0, 11.79, 18.74], [1.96, 13.75, 18.74], [2.02, 13.68, 20.67], [3.89, 13.8, 20.67], [1.92, 11.79, 20.64], [0.17, 11.75, 22.8], [1.87, 13.69, 22.64], [2.06, 13.67, 24.6], [3.87, 13.79, 24.53], [1.92, 11.81, 24.72], [0.44, 15.77, 7.0], [1.83, 17.68, 6.99], [2.09, 17.7, 8.86], [3.89, 17.65, 8.91], [1.84, 15.71, 8.87], [0.21, 15.75, 10.92], [1.88, 17.67, 10.88], [1.96, 17.68, 12.84], [0.0, 17.68, 12.84], [1.96, 15.72, 12.84], [0.0, 15.72, 14.81], [1.96, 17.68, 14.81], [1.96, 17.68, 16.77], [0.0, 17.68, 16.77], [1.96, 15.72, 16.77], [0.0, 15.72, 18.74], [1.96, 17.68, 18.74], [2.02, 17.63, 20.66], [3.9, 17.77, 20.74], [1.92, 15.77, 20.72], [0.1, 15.51, 22.68], [1.92, 17.87, 22.76], [1.99, 17.57, 24.57], [3.87, 17.5, 25.31], [1.93, 15.8, 24.23], [1.82, 12.32, 49.01], [3.79, 13.98, 47.78], [3.79, 11.0, 47.85], [1.82, 9.25, 46.93], [3.79, 12.23, 45.55], [1.82, 14.0, 44.58], [1.82, 10.63, 44.56], [3.79, 9.11, 43.44], [1.82, 12.14, 42.32], [3.79, 13.9, 41.2], [3.79, 10.63, 41.2], [1.82, 9.11, 40.08], [3.79, 12.14, 38.95], [1.82, 13.9, 37.83], [1.82, 10.63, 37.83], [3.79, 9.11, 36.72], [1.82, 12.14, 35.59], [3.79, 13.9, 34.47], [3.79, 10.63, 34.47], [1.82, 9.11, 33.35], [3.79, 12.14, 32.23], [1.83, 13.9, 31.12], [1.83, 10.58, 31.23], [3.79, 8.96, 30.25], [1.84, 11.93, 28.91], [3.83, 13.66, 28.26], [3.8, 10.28, 28.08], [1.85, 8.91, 27.03], [1.82, 5.77, 49.01], [3.79, 7.43, 47.78], [3.79, 4.45, 47.85], [1.82, 2.7, 46.93], [3.79, 5.68, 45.55], [1.82, 7.45, 44.58], [1.82, 4.08, 44.56], [3.79, 2.57, 43.44], [1.82, 5.59, 42.32], [3.79, 7.35, 41.2], [3.79, 4.08, 41.2], [1.82, 2.57, 40.08], [3.79, 5.59, 38.95], [1.82, 7.35, 37.83], [1.82, 4.08, 37.83], [3.79, 2.57, 36.72], [1.82, 5.59, 35.59], [3.79, 7.35, 34.47], [3.79, 4.08, 34.47], [1.82, 2.57, 33.35], [3.79, 5.59, 32.23], [1.82, 6.99, 30.69], [1.79, 3.97, 30.97], [3.77, 2.38, 30.16], [1.67, 5.3, 28.52], [3.64, 7.0, 28.02], [3.93, 3.91, 26.01], [1.95, 2.16, 27.17], [1.82, 18.87, 49.01], [3.79, 0.88, 47.78], [3.79, 17.55, 47.85], [1.82, 15.79, 46.93], [3.79, 18.77, 45.55], [1.82, 0.9, 44.58], [1.82, 17.18, 44.56], [3.79, 15.66, 43.44], [1.82, 18.69, 42.32], [3.79, 0.8, 41.2], [3.79, 17.18, 41.2], [1.82, 15.66, 40.08], [3.79, 18.69, 38.95], [1.82, 0.8, 37.83], [1.82, 17.18, 37.83], [3.79, 15.66, 36.72], [1.82, 18.69, 35.59], [3.79, 0.8, 34.47], [3.79, 17.18, 34.47], [1.82, 15.66, 33.35], [3.79, 18.69, 32.23], [1.81, 0.75, 31.2], [1.84, 17.14, 31.05], [3.81, 15.67, 30.05], [1.89, 18.27, 28.46], [3.9, 0.52, 28.17], [3.87, 16.79, 27.29], [1.89, 14.93, 26.9]], "relaxed_positions_A": [[0.44, 0.05, 7.0], [1.83, 1.96, 6.99], [2.09, 1.99, 8.86], [3.89, 1.93, 8.91], [1.84, 19.64, 8.87], [0.21, 0.03, 10.92], [1.88, 1.95, 10.88], [1.96, 1.96, 12.84], [0.0, 1.96, 12.84], [1.96, 0.0, 12.84], [0.0, 0.0, 14.81], [1.96, 1.96, 14.81], [1.96, 1.96, 16.77], [0.0, 1.96, 16.77], [1.96, 0.0, 16.77], [0.0, 0.0, 18.74], [1.96, 1.96, 18.74], [2.02, 1.96, 20.7], [3.9, 1.99, 20.72], [1.89, 0.04, 20.71], [0.23, 0.03, 22.61], [1.9, 2.07, 22.68], [1.98, 1.78, 24.78], [3.91, 2.28, 24.68], [1.88, 19.64, 24.68], [0.44, 3.98, 7.0], [1.83, 5.89, 6.99], [2.09, 5.92, 8.86], [3.89, 5.86, 8.91], [1.84, 3.92, 8.87], [0.21, 3.96, 10.92], [1.88, 5.88, 10.88], [1.96, 5.89, 12.84], [0.0, 5.89, 12.84], [1.96, 3.93, 12.84], [0.0, 3.93, 14.81], [1.96, 5.89, 14.81], [1.96, 5.89, 16.77], [0.0, 5.89, 16.77], [1.96, 3.93, 16.77], [0.0, 3.93, 18.74], [1.96, 5.89, 18.74], [2.04, 5.89, 20.67], [3.89, 5.88, 20.69], [1.9, 3.93, 20.64], [0.1, 3.77, 22.59], [1.93, 5.71, 22.71], [2.01, 5.96, 24.5], [3.91, 5.78, 24.93], [1.94, 4.11, 25.08], [0.44, 7.91, 7.0], [1.83, 9.82, 6.99], [2.09, 9.85, 8.86], [3.89, 9.79, 8.91], [1.84, 7.85, 8.87], [0.21, 7.89, 10.92], [1.88, 9.81, 10.88], [1.96, 9.82, 12.84], [0.0, 9.82, 12.84], [1.96, 7.86, 12.84], [0.0, 7.86, 14.81], [1.96, 9.82, 14.81], [1.96, 9.82, 16.77], [0.0, 9.82, 16.77], [1.96, 7.86, 16.77], [0.0, 7.86, 18.74], [1.96, 9.82, 18.74], [2.03, 9.82, 20.69], [3.89, 9.81, 20.68], [1.91, 7.85, 20.73], [0.14, 7.98, 22.7], [1.88, 9.9, 22.65], [2.08, 9.83, 24.64], [3.88, 9.84, 24.55], [1.95, 7.82, 24.34], [0.44, 11.84, 7.0], [1.83, 13.75, 6.99], [2.09, 13.78, 8.86], [3.89, 13.72, 8.91], [1.84, 11.78, 8.87], [0.21, 11.82, 10.92], [1.88, 13.74, 10.88], [1.96, 13.75, 12.84], [0.0, 13.75, 12.84], [1.96, 11.79, 12.84], [0.0, 11.79, 14.81], [1.96, 13.75, 14.81], [1.96, 13.75, 16.77], [0.0, 13.75, 16.77], [1.96, 11.79, 16.77], [0.0, 11.79, 18.74], [1.96, 13.75, 18.74], [2.02, 13.68, 20.69], [3.89, 13.79, 20.67], [1.91, 11.79, 20.63], [0.15, 11.75, 22.82], [1.88, 13.69, 22.64], [2.06, 13.69, 24.61], [3.87, 13.79, 24.53], [1.91, 11.81, 24.71], [0.44, 15.77, 7.0], [1.83, 17.68, 6.99], [2.09, 17.7, 8.86], [3.89, 17.65, 8.91], [1.84, 15.71, 8.87], [0.21, 15.75, 10.92], [1.88, 17.67, 10.88], [1.96, 17.68, 12.84], [0.0, 17.68, 12.84], [1.96, 15.72, 12.84], [0.0, 15.72, 14.81], [1.96, 17.68, 14.81], [1.96, 17.68, 16.77], [0.0, 17.68, 16.77], [1.96, 15.72, 16.77], [0.0, 15.72, 18.74], [1.96, 17.68, 18.74], [2.04, 17.64, 20.69], [3.9, 17.76, 20.73], [1.92, 15.77, 20.72], [0.09, 15.54, 22.68], [1.95, 17.88, 22.75], [2.03, 17.57, 24.59], [3.83, 17.5, 25.31], [1.92, 15.81, 24.21], [1.81, 12.31, 49.0], [3.78, 13.97, 47.77], [3.78, 10.98, 47.83], [1.81, 9.23, 46.91], [3.78, 12.21, 45.53], [1.81, 13.99, 44.56], [1.81, 10.62, 44.54], [3.78, 9.1, 43.43], [1.81, 12.12, 42.3], [3.78, 13.89, 41.18], [3.78, 10.61, 41.18], [1.81, 9.1, 40.07], [3.78, 12.12, 38.94], [1.81, 13.89, 37.82], [1.81, 10.61, 37.82], [3.78, 9.1, 36.7], [1.81, 12.12, 35.57], [3.78, 13.89, 34.45], [3.78, 10.61, 34.46], [1.81, 9.1, 33.34], [3.78, 12.12, 32.21], [1.82, 13.89, 31.11], [1.82, 10.56, 31.24], [3.79, 8.96, 30.22], [1.86, 11.96, 28.93], [3.83, 13.63, 28.23], [3.83, 10.32, 28.08], [1.88, 8.94, 27.02], [1.81, 5.76, 49.0], [3.78, 7.42, 47.77], [3.78, 4.43, 47.83], [1.81, 2.68, 46.91], [3.78, 5.66, 45.53], [1.81, 7.44, 44.56], [1.81, 4.07, 44.54], [3.78, 2.55, 43.43], [1.81, 5.57, 42.3], [3.78, 7.34, 41.18], [3.78, 4.06, 41.18], [1.81, 2.55, 40.07], [3.78, 5.57, 38.94], [1.81, 7.34, 37.82], [1.81, 4.06, 37.82], [3.78, 2.55, 36.7], [1.81, 5.57, 35.57], [3.78, 7.34, 34.45], [3.78, 4.06, 34.46], [1.81, 2.55, 33.34], [3.78, 5.57, 32.21], [1.79, 6.94, 30.65], [1.78, 3.95, 31.0], [3.75, 2.4, 30.16], [1.59, 5.23, 28.41], [3.55, 6.96, 28.18], [3.93, 3.93, 26.04], [1.97, 2.1, 27.18], [1.81, 18.85, 49.0], [3.78, 0.87, 47.77], [3.78, 17.53, 47.83], [1.81, 15.78, 46.91], [3.78, 18.76, 45.53], [1.81, 0.89, 44.56], [1.81, 17.17, 44.54], [3.78, 15.65, 43.43], [1.81, 18.67, 42.3], [3.78, 0.79, 41.18], [3.78, 17.16, 41.18], [1.81, 15.65, 40.07], [3.78, 18.67, 38.94], [1.81, 0.79, 37.82], [1.81, 17.16, 37.82], [3.78, 15.65, 36.7], [1.81, 18.67, 35.57], [3.78, 0.79, 34.45], [3.78, 17.16, 34.46], [1.81, 15.65, 33.34], [3.78, 18.67, 32.21], [1.8, 0.74, 31.2], [1.83, 17.14, 31.07], [3.8, 15.65, 30.03], [1.88, 18.28, 28.45], [3.91, 0.51, 28.23], [3.86, 16.8, 27.35], [1.88, 14.94, 26.88]], "largest_force_eV_per_A": 0.032}, "notes_on_the_results": {"warnings": ["In r²SCAN's narrower gaps the two crystals' bands overlap, so charge that passes between them may make the offsets too small.", "The joined cell has rearranged, moving an atom of Sc in AgScSe₂ by 1.7 Å, and another search could end elsewhere."]}, "run_times": ["structure search with the learned potential PET-MAD and D3 (209 atoms): 1,040 s on 16 vCPUs (AMD EPYC).", "r²SCAN+rVV10 potentials and edges of a bulk crystal in our DFT code, 2 runs (4 to 5 atoms): 3 to 7 s each on 16 vCPUs (AMD EPYC).", "HSE06 band edges of a bulk crystal in our DFT code, 2 runs (4 to 5 atoms): 5 to 14 s each on 16 vCPUs (AMD EPYC).", "r²SCAN+rVV10 relaxation of a slab in our DFT code, 5 runs (84 to 209 atoms): 162 to 3,537 s each on 16 vCPUs (AMD EPYC, Intel Xeon).", "r²SCAN+rVV10 single point of a slab in our DFT code, 2 runs (209 atoms): 278 to 665 s each on 60 vCPUs (Intel Xeon).", "r²SCAN+rVV10 single point of a slab in our DFT code, 3 runs (84 to 125 atoms): 123 to 506 s each on 16 vCPUs (AMD EPYC, Intel Xeon)."]}